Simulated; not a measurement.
{"formula": "Gd2Sc2Ge2O", "space_group": "I4/mmm", "property": "orbital make-up of the electronic states", "method": {"name": "r²SCAN, with Löwdin's projections of the states", "program": "our DFT code", "known_error": "In our tests on 61 crystals, our DFT code and VASP agreed within 0.05 eV on a centre and 1 point on a share nine times in ten, but another choice of orbitals often changes a share by 10 to 60% of itself, and typically moves a centre by 0.1 eV, or by 0.3 for an early metal's d and 0.7 for a metal's p."}, "notes": ["Our DFT code projects the states on free atoms' orbitals, made orthogonal by Löwdin's method, and our own script averages over energy, so counts and shares are approximate.", "A shell's centre is the mean energy of the middle 80% of its filled states, over all its element's atoms, and its marks are the means around their 10% and 90% points. Its count includes its share of the bonds, so a formally empty shell has one too.", "What a shell has below the lowest energy that is counted, as in the 2s bands of N, O and F, is left out, so its count can be short.", "r²SCAN puts Gd's filled 4f states about 3 eV too high, and its empty ones too low.", "Energies are from the Fermi level, and states are counted down to −12 eV, or −17 for Ge 4s. A shell may have gaps between its marks, so its centre is a mean and needn't be a level. Weight in a distant band can pull a mark far out, and the centre too.", "Densities of states are of both spins, and are converged to about 5%, except beside narrow peaks and in dips. Those at the Fermi level are averaged over about 0.1 eV, so beside a steep edge they take in its tail.", "The rest of the states lies in shells that aren't named, such as most elements' outer s, or in no orbital, as between the atoms. Most metals' empty p shells aren't projected on, so their neighbours' counts and shares take in part of that weight.", "The d shells of Gd and Sc are wide enough to take in part of the neighbours' states, so their weight in the filled states and at the Fermi level can be too high.", "These states are calculated without spin–orbit coupling, which would split Gd 4f.", "The remaining notes are on the crystal's structure and ground state.", "r²SCAN can choose the wrong magnetic order in a metal."], "structure": {"cell": {"a": 4.235, "c": 15.725}, "sites": [["Gd", "4e", 0, 0, 0.1753], ["Sc", "4c", 0, 0.5, 0], ["Ge", "4e", 0, 0, 0.3727], ["O", "2a", 0, 0, 0]], "relaxed_in": "r²SCAN", "starting_structure": "a guess, made by putting other elements into another crystal's structure, and relaxing or resizing it with learned potentials"}, "values": {"filled_shells": {"Gd 5d": {"electrons_per_atom": 2.1, "centre_eV": -2.27, "lower_mark_eV": -7.1, "upper_mark_eV": -0.5}, "Gd 4f": {"electrons_per_atom": 7.0, "centre_eV": -5.73, "lower_mark_eV": -5.8, "upper_mark_eV": -5.7}, "Sc 3d": {"electrons_per_atom": 1.7, "centre_eV": -3.0, "lower_mark_eV": -7.5, "upper_mark_eV": -0.4}, "Ge 4s": {"electrons_per_atom": 1.4, "centre_eV": -8.65, "lower_mark_eV": -9.2, "upper_mark_eV": -7.2}, "Ge 4p": {"electrons_per_atom": 3.3, "centre_eV": -2.33, "lower_mark_eV": -3.6, "upper_mark_eV": -1.3}, "O 2p": {"electrons_per_atom": 4.9, "centre_eV": -6.57, "lower_mark_eV": -7.3, "upper_mark_eV": -5.7}}, "states_at_the_fermi_level_per_eV_per_atom": 0.27, "mean_states_per_eV_per_atom_in_ranges_from_the_fermi_level": {"−1.5 to 0 eV": 0.32, "−0.3 to 0 eV": 0.29, "0 to 0.3 eV": 0.3, "0 to 1.5 eV": 1.51}, "shares_at_the_fermi_level_percent": {"Sc 3d": 47, "Gd 5d": 31, "Ge 4p": 14, "Gd 4f": 2, "O 2p": 1, "the rest": 4}, "states_at_the_fermi_level_per_eV_per_atom_of_its_element": {"Gd 5d": 0.3, "Gd 4f": 0.015, "Sc 3d": 0.45, "Ge 4s": 0.004, "Ge 4p": 0.13, "O 2p": 0.029}}, "ground_state": {"method": "r²SCAN", "program": "our DFT code", "energy_above_hull_meV_per_atom": 0, "magnetic_order": "ferromagnetic"}, "notes_on_the_results": {"notes": ["Within 1.5 eV of the Fermi level the density of states, per eV and atom and averaged over about 0.1 eV, is highest (6.67) at the upper end of that range. Within 1.5 eV of the Fermi level it is lowest (0.26) at −0.70 eV."]}, "run_times": {"this_property": ["Our DFT code, r²SCAN single point with density of states (7 atoms, 9×9×9 k-mesh, 16×16×16 k-mesh for the density of states, spin-polarised): 64 s on 16 vCPUs (Intel Xeon)."]}}